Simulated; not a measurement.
{"film": "amorphous In–Ga–Zn oxide (In:Ga:Zn = 2:1:3)", "defect": "two H in an oxygen vacancy", "series": "Pairs of H in oxygen vacancies in amorphous In–Ga–Zn oxide (In:Ga:Zn = 2:1:3), from site to site", "method": "Plane-wave PAW DFT in our DFT code, at the one k-point (¼, ¼, ¼) and at the film's own fixed lattice. r²SCAN found the structures, with the middle of a smooth cutoff at 330 eV in the searches and then at 540 eV. HSE06, DD-PBE0 and HISS are single points at those structures, at 510 eV. DD-PBE0 has 1/ε∞ = 0.26 of exact exchange, by the film's calculated ε∞, and HISS is a double range-separated hybrid. An even number of electrons was relaxed without spin, and then tested for a lower magnetic state in r²SCAN, but in the hybrids only at saddles with a narrow gap. \"HSE06, relaxed\" is no single point, but has each structure converged again in HSE06. At each charge DFT relaxed starting structures about the site, and for a full shell that stayed there a learned potential proposed more. The lowest form at the site was taken, which needn't be the lowest in the cell. Where hops were searched, it then settled, step by step, into any lower minimum that it reaches with its electrons kept, either over less than 0.2 eV or, if that minimum is no hop away, by a way no higher than its lowest hop. Values are for the settled form unless they say otherwise. At charge 0 only forms with both H on metals were searched, and others may lie lower. At +2, which was searched less widely, the pair is H₂, or one H on metal with a hydroxyl near it. A hop moves an O or H by over 1.5 Å to another site, or changes what an H is bonded to. It keeps any trapped electrons at every minimum and saddle on its way, and in r²SCAN has a barrier back of at least 0.15 eV. Its barrier is r²SCAN's highest saddle over the start, with no zero-point energy or correction for images. Where it has several, those within 0.1 eV of that one were tested too, and some lower ones, as where its prefactor is large. Its rate adds the waiting time over any of them that lengthens the wait by a quarter or more in some method. An untested one may still be the slowest. A rate is along that one way, and counts no time in any minimum but the start. A hop's end may fall further. A single hop may be undone, so these aren't the activation energies of diffusion. Climbing-image nudged elastic bands (NEBs) ran towards the likeliest neighbouring minima. A saddle was sought at each hump, and any that converged was relaxed down both sides, until saddles, or NEBs with no hump, joined the two ends, or a few rounds had run. The lowest hops found are given, with each sort of end in turn. Rates are from harmonic transition-state theory with quantum modes and no thermal expansion, times Skodje and Truhlar's tunnelling factor for a parabolic barrier. A prefactor is one saddle's rate divided by exp(−barrier/kT), so it includes the zero-point energy, which the barrier leaves out. Every method's rate has r²SCAN's prefactor, in which any other mode within 15 cm⁻¹ of zero counts as 15. The modes are the whole cell's, at the lower cutoff. Structures and charges are r²SCAN's. In, Ga and Zn count as bonded to O within 2.65, 2.35 and 2.5 Å, and to H within 2.45, 2.2 and 2.25. A bond to O is broken or made if it passes that by 0.15 Å on both sides. Coordinates are in Å from the O, the vacant site, the H or the middle of two H.", "film's_making": "The film is modelled by 7 cubic, periodic and stoichiometric cells of 162 atoms, with no surface and no hydrogen of their own. A learned potential cooled each from a melt, at 10 K/ps from 1,900 to 700 K, at no pressure. 3 more of this film's cells were dropped for beginning to crystallise. r²SCAN relaxed the cells to zero pressure, though a cube keeps a shear stress of about 1 GPa, and aged them: it put a vacancy (neutral, and +2) or a proton at each O, or a hydride beside each metal atom, relaxed, undid that and relaxed again, and kept any form that was over 0.04 eV lower with no O–O or metal–metal bond. A wider search can still find lower ones. A sputtered or ALD film isn't made so, and its structure may differ.", "known_errors": "At 34 sites r²SCAN's search was repeated with twice the effort and another seed. Of their 50 lowest barriers, 37 stayed within 0.05 eV. The rest moved by a median of 24%, and three several-fold, mostly as the defect began in another form. At the full cutoff and with opposite finite differences, 12 hops' r²SCAN prefactors moved by 0.08 of a decade (root mean square; 20%), but the harmonic approximation itself wasn't tested. Converged again in cells eight times as large, in r²SCAN at the lower cutoff, 61 barriers moved by 0.10 eV (root mean square; 12% of their mean), and most where the defect rearranges the film widely. Nine more had saddles whose filled level lay over r²SCAN's conduction edge or within 0.3 eV of it, and at least four of those ionised. Even with their electrons kept at the defect, the nine fell by 25% on average (17% in HSE06 at those structures), and two by over 75%. At the same structures, 31 r²SCAN barriers differed in VASP by 0.05 eV (root mean square; 6%). Against the RPA at the same structures, 36 barriers of defects with H were on average 12% lower in r²SCAN, and 7 to 8% in HSE06 and DD-PBE0, while HISS's scattered by 12%. For 24 of bare vacancies, the root mean square difference was 5% in HSE06 and DD-PBE0, 10% in r²SCAN and 14% in HISS.", "lab_check": "We found no measured barrier or rate that is known to be this defect's, so these values are unchecked. Models of films' anneals and transistors' drift that were built on like calculations have missed their tests against measurements.", "cell": {"atoms": "In24 Ga12 Zn36 O90", "side_Å": 12.71, "film's_density_g/cm³": 6.06}, "site": "cell 5, site 154 (In3Zn), an O that was chosen at random, apart from its cell's others", "charges": [{"charge": "0", "start": {"vacant_O_site_in_the_perfect_film": {"its_metals_(and_how_many_O_each_has)": "In at 2.10 Å (6 O), In at 2.10 Å (6 O), Zn at 2.17 Å (5 O), In at 2.26 Å (6 O)", "Bader_charge_e": -1.29, "electron's_potential_energy_over_the_mean_at_O_eV": 0.32}, "hydrogen_is": "two H on metals", "hydrogen": [{"nearest_O_Å": 2.597, "its_metals": "In at 1.96 Å (5 O), In at 1.96 Å (5 O)", "other_H_Å": 4.4, "Bader_charge_e": -0.49}, {"nearest_O_Å": 2.527, "its_metals": "Zn at 1.56 Å (3 O)", "other_H_Å": 4.4, "Bader_charge_e": -0.38}]}, "search": "61 relaxations at neighbouring places, 27 NEBs and 30 saddles", "ionising": "It can give electrons to the conduction band, as it becomes one H on metal and a hydroxyl. In r²SCAN the lowest such way found has its top 1.28 eV over the start. That is only an upper bound, and has no rate, since the band lies well over its true edge at this k-point.", "hops": [{"hop": "H moves among the metals", "saddles_on_the_way": 2, "H_moves_Å": [0.14, 3.91], "film's_change": {"furthest_move": "O by 0.97 Å", "move_over_0.5_Å": "1 O and 2 Zn", "bonds_broken": "1 Zn–O", "bonds_made": "1 Zn–O"}, "saddle": {"its_unstable_mode_moves_most": "H", "hydrogen": [{"nearest_O_Å": 2.589, "its_metals": "In at 1.93 Å (5 O), In at 1.95 Å (5 O)", "other_H_Å": 4.895, "Bader_charge_e": -0.49}, {"nearest_O_Å": 2.297, "its_metals": "Zn at 1.57 Å (3 O)", "other_H_Å": 4.895, "Bader_charge_e": -0.38}], "atoms_within_3.5_Å_of_the_moving_H_xyz": "H 0.00 0.00 0.00; Zn 1.37 -0.69 -0.34; Zn -2.25 0.14 -0.17; O -1.63 -1.04 1.24; O 1.88 1.03 -1.36; Zn -0.98 -2.59 0.10; O 0.98 -2.64 0.34; O -2.09 1.94 0.41; Zn 0.42 1.75 -2.26; Zn 2.17 1.95 0.37; Zn -1.16 -0.02 2.74; O -2.17 -0.51 -1.99; Ga -0.73 2.83 1.31; O -0.51 1.76 2.75; Zn 1.37 -2.07 2.19; O 3.31 -0.86 -0.11; O 0.81 3.33 0.46", "imaginary_wavenumber_cm⁻¹": 178}, "end": {"hydrogen_is": "two H on metals", "hydrogen": [{"nearest_O_Å": 2.659, "its_metals": "In at 1.91 Å (5 O), In at 1.99 Å (5 O)", "other_H_Å": 5.262, "Bader_charge_e": -0.49}, {"nearest_O_Å": 2.411, "its_metals": "Zn at 1.69 Å (3 O), Zn at 1.74 Å (4 O)", "other_H_Å": 5.262, "Bader_charge_e": -0.45}]}, "end_over_the_start_eV": {"r²SCAN": 0.24, "HSE06": 0.15, "DD-PBE0": 0.15, "HISS": 0.08, "HSE06, relaxed": 0.15}, "barrier_eV": {"r²SCAN": 0.68, "HSE06": 0.7, "DD-PBE0": 0.7, "HISS": 0.76, "HSE06, relaxed": 0.71}, "barrier's_range_across_methods": {"eV": 0.08, "percent_of_their_mean": 11}, "repeats": [{"method": "Exact exchange with RPA correlation in our DFT code, on r²SCAN's orbitals, with a screening cutoff of 200 eV and at the same k-point and structures. The program warns of so coarse a mesh, but in one InGaZnO₄ cell a 2×2×2 one moved a level and two barriers by under 0.01 eV (about 1% of a barrier).", "barrier_eV": 0.73}], "zero-point_change_eV": 0.0, "rates": {"100 °C": {"prefactor_THz": 3.1, "log10_of_the_rate_per_second": {"r²SCAN": 3.3, "HSE06": 3.0, "DD-PBE0": 3.0, "HISS": 2.3, "HSE06, relaxed": 3.0}, "range_in_decades": 1.1, "H's_rate_over_D's": 1.2}, "250 °C": {"prefactor_THz": 3.2, "log10_of_the_rate_per_second": {"r²SCAN": 6.0, "HSE06": 5.7, "DD-PBE0": 5.7, "HISS": 5.2, "HSE06, relaxed": 5.7}, "range_in_decades": 0.8, "H's_rate_over_D's": 1.2}, "400 °C": {"prefactor_THz": 3.2, "log10_of_the_rate_per_second": {"r²SCAN": 7.4, "HSE06": 7.3, "DD-PBE0": 7.2, "HISS": 6.8, "HSE06, relaxed": 7.2}, "range_in_decades": 0.6, "H's_rate_over_D's": 1.2}}}, {"hop": "H moves among the metals", "saddles_on_the_way": 2, "H_moves_Å": [1.31, 3.8], "film's_change": {"furthest_move": "Zn by 0.82 Å", "move_over_0.5_Å": "1 Zn and 2 O", "bonds_broken": "1 In–O and 1 Zn–O", "bonds_made": "1 In–O and 1 Zn–O"}, "saddle": {"its_unstable_mode_moves_most": "H", "hydrogen": [{"nearest_O_Å": 2.444, "its_metals": "In at 1.88 Å (5 O), Zn at 2.23 Å (4 O), In at 2.29 Å (5 O)", "other_H_Å": 2.247, "Bader_charge_e": -0.48}, {"nearest_O_Å": 2.397, "its_metals": "In at 1.77 Å (4 O)", "other_H_Å": 2.247, "Bader_charge_e": -0.41}], "atoms_within_3.5_Å_of_the_moving_H_xyz": "H 0.00 0.00 0.00; In 0.68 -0.50 -1.55; H -0.91 -1.57 1.33; Zn -1.32 0.57 1.80; O -2.37 0.36 0.06; O 2.35 -0.56 0.09; O 0.66 0.60 2.29; O -0.32 1.31 -2.18; In 1.34 -1.42 1.75; O -1.07 -1.75 -1.95; Zn 1.08 2.23 1.46; In -2.17 -1.90 -0.02; Ga -2.04 1.52 -1.51", "imaginary_wavenumber_cm⁻¹": 171}, "end": {"hydrogen_is": "two H on metals", "hydrogen": [{"nearest_O_Å": 2.471, "its_metals": "In at 1.82 Å (4 O), Zn at 1.98 Å (4 O), Zn at 2.25 Å (4 O)", "other_H_Å": 2.302, "Bader_charge_e": -0.43}, {"nearest_O_Å": 2.408, "its_metals": "In at 1.92 Å (5 O), In at 2.04 Å (5 O), In at 2.19 Å (4 O)", "other_H_Å": 2.302, "Bader_charge_e": -0.51}]}, "end_over_the_start_eV": {"r²SCAN": 0.43, "HSE06": 0.26, "DD-PBE0": 0.26, "HISS": 0.2, "HSE06, relaxed": 0.26}, "barrier_eV": {"r²SCAN": 0.89, "HSE06": 0.73, "DD-PBE0": 0.73, "HISS": 0.7, "HSE06, relaxed": 0.73}, "barrier's_range_across_methods": {"eV": 0.18, "percent_of_their_mean": 24}, "zero-point_change_eV": 0.04, "rates": {"100 °C": {"prefactor_THz": 1.2, "log10_of_the_rate_per_second": {"r²SCAN": 0.1, "HSE06": 2.1, "DD-PBE0": 2.2, "HISS": 2.6, "HSE06, relaxed": 2.2}, "range_in_decades": 2.5, "H's_rate_over_D's": 1.2}, "250 °C": {"prefactor_THz": 1.4, "log10_of_the_rate_per_second": {"r²SCAN": 3.6, "HSE06": 5.1, "DD-PBE0": 5.1, "HISS": 5.4, "HSE06, relaxed": 5.1}, "range_in_decades": 1.8, "H's_rate_over_D's": 1.2}, "400 °C": {"prefactor_THz": 1.5, "log10_of_the_rate_per_second": {"r²SCAN": 5.5, "HSE06": 6.7, "DD-PBE0": 6.7, "HISS": 6.9, "HSE06, relaxed": 6.7}, "range_in_decades": 1.4, "H's_rate_over_D's": 1.2}}}, {"hop": "from two H on metals to one H on metal and a hydroxyl", "saddles_on_the_way": 1, "H_moves_Å": [2.57, 0.06], "film's_change": {"furthest_move": "In by 0.78 Å", "move_over_0.5_Å": "1 In and 2 O", "bonds_broken": "2 In–O", "bonds_made": "2 In–O and 1 Ga–O"}, "saddle": {"its_unstable_mode_moves_most": "H", "hydrogen": [{"nearest_O_Å": 1.563, "its_metals": "In at 1.83 Å (4 O), Zn at 2.20 Å (4 O)", "other_H_Å": 5.669, "Bader_charge_e": -0.08}, {"nearest_O_Å": 2.518, "its_metals": "Zn at 1.55 Å (3 O)", "other_H_Å": 5.669, "Bader_charge_e": -0.38}], "atoms_within_3.5_Å_of_the_moving_H_xyz": "H 0.00 0.00 0.00; O 0.36 -1.51 0.21; In -1.39 1.18 0.14; Zn 0.00 -0.89 2.01; Zn 2.16 -1.48 -0.49; O -1.92 -0.23 1.97; O 0.67 1.05 -2.68; Zn -1.05 -2.81 -0.23; O -2.50 0.87 -1.73; O 1.69 -0.01 2.83; O -0.88 3.27 -0.06", "imaginary_wavenumber_cm⁻¹": 826}, "end": {"hydrogen_is": "one H on metal and a hydroxyl", "hydrogen": [{"nearest_O_Å": 0.975, "next_O_Å": 2.65, "between_those_O_Å": 3.53, "nearest_O's_metals": "Zn at 2.06 Å (4 O), Zn at 2.06 Å (4 O), Zn at 2.10 Å (4 O)", "other_H_Å": 6.352, "Bader_charge_e": 0.54}, {"nearest_O_Å": 2.554, "its_metals": "Zn at 1.56 Å (3 O)", "other_H_Å": 6.352, "Bader_charge_e": -0.39}], "trapped_electrons": {"of_the_highest_filled_level": "In with 4 O has 21% (and gains 0.78 e), Zn with 4 O has 5% (and gains 0.06 e)", "closest_of_those_metals": "In–Zn at 2.90 Å, against 2.95 in the perfect film"}}, "end_over_the_start_eV": {"r²SCAN": 0.37, "HSE06": 0.35, "DD-PBE0": 0.38, "HISS": 0.62, "HSE06, relaxed": 0.33}, "barrier_eV": {"r²SCAN": 1.34, "HSE06": 1.39, "DD-PBE0": 1.4, "HISS": 1.56, "HSE06, relaxed": 1.4}, "barrier's_range_across_methods": {"eV": 0.23, "percent_of_their_mean": 16}, "zero-point_change_eV": -0.06, "rates": {"100 °C": {"prefactor_THz": 150.0, "log10_of_the_rate_per_second": {"r²SCAN": -3.9, "HSE06": -4.5, "DD-PBE0": -4.7, "HISS": -7.0, "HSE06, relaxed": -4.7}, "range_in_decades": 3.0, "H's_rate_over_D's": 2.0}, "250 °C": {"prefactor_THz": 92.0, "log10_of_the_rate_per_second": {"r²SCAN": 1.1, "HSE06": 0.6, "DD-PBE0": 0.5, "HISS": -1.1, "HSE06, relaxed": 0.5}, "range_in_decades": 2.2, "H's_rate_over_D's": 1.7}, "400 °C": {"prefactor_THz": 76.0, "log10_of_the_rate_per_second": {"r²SCAN": 3.9, "HSE06": 3.5, "DD-PBE0": 3.4, "HISS": 2.2, "HSE06, relaxed": 3.4}, "range_in_decades": 1.7, "H's_rate_over_D's": 1.5}}, "notes": ["At the end, in r²SCAN, the highest filled level lies over the conduction edge or within 0.3 eV of it, so in a larger cell the band may take its electrons."]}]}], "note_on_the_runs": "A run of rough relaxations has up to four, with the time of all and the steps of the longest.", "run_times": ["rough r²SCAN relaxations of a search, in our DFT code, 8 runs (163 atoms): 193 to 485 s each on 8 vCPUs (AMD EPYC).", "rough r²SCAN bands, with their saddles and descents, in our DFT code, 27 runs (163 atoms): 163 to 2,326 s each on 8 vCPUs (AMD EPYC, Intel Xeon).", "rough r²SCAN relaxations of a search, in our DFT code, 8 runs (163 atoms): 457 to 844 s each on 4 vCPUs (AMD EPYC, Intel Xeon).", "r²SCAN saddle search and single point, in our DFT code, 4 runs (163 atoms): 220 to 633 s each on 8 vCPUs (AMD EPYC, Intel Xeon).", "single points in HSE06, DD-PBE0, HISS, with the search for lower states, in our DFT code, 6 runs (163 atoms): 39 to 54 s each on one H100.", "HSE06 saddle search and single point, in our DFT code, 3 runs (163 atoms): 30 to 35 s each on one H100.", "r²SCAN relaxation and single point, in our DFT code, 3 runs (163 atoms): 148 to 417 s each on 8 vCPUs (AMD EPYC, Intel Xeon).", "HSE06 relaxation and single point, in our DFT code, 3 runs (163 atoms): 23 to 31 s each on one H100.", "the whole cell's rough r²SCAN force constants, by finite differences, in our DFT code, 4 runs (163 atoms): 180 to 193 s each on one H100.", "single point with r²SCAN, then the RPA, in our DFT code, 2 runs (163 atoms): 86 to 88 s each on one H100."]}